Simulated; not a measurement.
{"formula": "Cs5InPb8", "space_group": "R-3m", "property": "orbital make-up of the electronic states", "method": {"name": "r²SCAN, with Löwdin's projections of the states", "program": "our DFT code", "known_error": "In our tests on 61 crystals, our DFT code and VASP agreed within 0.05 eV on a centre and 1 point on a share nine times in ten, but another choice of orbitals often changes a share by 10 to 60% of itself, and typically moves a centre by 0.1 eV, or by 0.3 for an early metal's d and 0.7 for a metal's p."}, "notes": ["Our DFT code projects the states on free atoms' orbitals, made orthogonal by Löwdin's method, and our own script averages over energy, so counts and shares are approximate.", "A shell's centre is the mean energy of the middle 80% of its filled states, over all its element's atoms, and its marks are the means around their 10% and 90% points. Its count includes its share of the bonds, so a formally empty shell has one too.", "Energies are from the valence-band top, and states are counted down to −17 eV. A shell may have gaps between its marks, so its centre is a mean and needn't be a level. Weight in a distant band can pull a mark far out, and the centre too.", "The shares of the highest filled and the lowest empty state are means over any states that are degenerate with them. Those within 0.3 eV can differ, since a flatter band nearby can outweigh that state.", "The rest of the states lies in shells that aren't named, such as most elements' outer s, or in no orbital, as between the atoms. Most metals' empty p shells aren't projected on, so their neighbours' counts and shares take in part of that weight.", "The empty d shell of Cs isn't projected on, so the other atoms' shares take in part of that weight.", "These states are calculated without spin–orbit coupling, which would split Cs 5p, In 5p and Pb 6p."], "caution": "The crystal's structure or ground state is in some doubt; see the notes after the results.", "values": {"filled_shells": {"Cs 5p": {"electrons_per_atom": 6.0, "centre_eV": -9.99, "lower_mark_eV": -10.5, "upper_mark_eV": -9.6}, "In 5s": {"electrons_per_atom": 1.2, "centre_eV": -4.91, "lower_mark_eV": -8.8, "upper_mark_eV": -4.3}, "In 5p": {"electrons_per_atom": 1.9, "centre_eV": -3.04, "lower_mark_eV": -9.6, "upper_mark_eV": -1.0}, "Pb 6s": {"electrons_per_atom": 1.7, "centre_eV": -7.92, "lower_mark_eV": -10.5, "upper_mark_eV": -4.9}, "Pb 6p": {"electrons_per_atom": 2.6, "centre_eV": -1.54, "lower_mark_eV": -6.6, "upper_mark_eV": -0.4}}, "shares_within_0.3_eV_of_the_valence_band_top_percent": {"Pb 6p": 91, "Pb 6s": 2, "the rest": 6}, "shares_within_0.3_eV_of_the_conduction_band_bottom_percent": {"Pb 6p": 69, "In 5p": 10, "In 5s": 3, "Pb 6s": 3, "the rest": 15}, "shares_of_the_highest_filled_state_percent": {"Pb 6p": 93, "Pb 6s": 2, "the rest": 6}, "shares_of_the_lowest_empty_state_percent": {"Pb 6p": 79, "In 5p": 7, "the rest": 14}}, "structure": {"cell": {"a": 7.426, "c": 39.499}, "sites": [["Cs", "3a", 0, 0, 0], ["Cs", "6c", 0, 0, 0.1795], ["Cs", "6c", 0, 0, 0.2792], ["In", "3b", 0, 0, 0.5], ["Pb", "6c", 0, 0, 0.3761], ["Pb", "18h", 0.1469, 0.8531, 0.5638]], "relaxed_in": "r²SCAN", "starting_structure": "a guess, made by putting other elements into another crystal's structure, and relaxing or resizing it with learned potentials"}, "ground_state": {"method": "r²SCAN", "program": "our DFT code", "energy_above_hull_meV_per_atom": 0, "magnetic_order": "none"}, "notes_on_the_results": {"notes": ["The highest energy at which Cs 5p holds most of the states is −9.60 eV, and the next band begins 1.65 eV above that.", "The remaining notes are on the crystal's structure and ground state.", "Spin–orbit coupling narrows the gap in r²SCAN little, if at all. In our tests on such compounds of Pb, Bi or Po, that gap was typically 20 to 30% narrower than HSE06's, which may itself be too wide."]}, "run_times": {"this_property": ["Our DFT code, r²SCAN single point with density of states (14 atoms, 5×5×5 k-mesh, 9×9×9 k-mesh for the density of states): 60 s on 16 vCPUs (Intel Xeon)."]}}